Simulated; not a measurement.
{"formula": "Fr2(O2)F6", "space_group": "P1", "property": "orbital make-up of the electronic states", "method": {"name": "r²SCAN, with Löwdin's projections of the states", "program": "our DFT code", "known_error": "In our tests on 61 crystals, our DFT code and VASP agreed within 0.05 eV on a centre and 1 point on a share nine times in ten, but another choice of orbitals often changes a share by 10 to 60% of itself, and typically moves a centre by 0.1 eV, or by 0.3 for an early metal's d and 0.7 for a metal's p."}, "notes": ["Our DFT code projects the states on free atoms' orbitals, made orthogonal by Löwdin's method, and our own script averages over energy, so counts and shares are approximate.", "A shell's centre is the mean energy of the middle 80% of its filled states, over all its element's atoms, and its marks are the means around their 10% and 90% points. Its count includes its share of the bonds, so a formally empty shell has one too.", "What a shell has below the lowest energy that is counted, as in the 2s bands of N, O and F, is left out, so its count can be short.", "Energies are from the valence-band top, and states are counted down to −12 eV. A shell may have gaps between its marks, so its centre is a mean and needn't be a level. Weight in a distant band can pull a mark far out, and the centre too.", "The shares of the highest filled and the lowest empty state are means over any states that are degenerate with them. Those within 0.3 eV can differ, since a flatter band nearby can outweigh that state.", "The rest of the states lies in shells that aren't named, such as most elements' outer s, or in no orbital, as between the atoms. Most metals' empty p shells aren't projected on, so their neighbours' counts and shares take in part of that weight.", "The values leave out spin–orbit coupling.", "The remaining notes are on the crystal's structure and ground state.", "Nearly all the compounds of Fr from which the hull is built are copies of like elements' compounds, so a missing competing phase is likelier than usual.", "DFT overbinds the F₃⁻ ion. In our test of the free ion, F⁻ and F₂ bind by 1.03 eV in CCSD(T), but by 1.76 in r²SCAN and 1.24 in HSE06. So a crystal that holds it can seem more stable than it is, by about that difference for each ion. In our tests on three salts of Br₃⁻ and I₃⁻, which are measured from the solid halogens, r²SCAN and HSE06 differed by under 0.1 eV, against 0.6 to 0.7 for those of F₃⁻.", "The gap of a halide in r²SCAN is typically 25 to 35% too narrow, by our tests."], "values": {"filled_shells": {"O 2p": {"electrons_per_atom": 3.4, "centre_eV": -6.82, "lower_mark_eV": -8.4, "upper_mark_eV": -1.8}, "F 2p": {"electrons_per_atom": 5.4, "centre_eV": -1.6, "lower_mark_eV": -4.7, "upper_mark_eV": -0.5}}, "shares_within_0.3_eV_of_the_valence_band_top_percent": {"F 2p": 92, "O 2p": 3, "the rest": 5}, "shares_within_0.3_eV_of_the_conduction_band_bottom_percent": {"O 2p": 49, "F 2p": 48, "the rest": 3}, "shares_of_the_highest_filled_state_percent": {"F 2p": 94, "O 2p": 2, "the rest": 4}, "shares_of_the_lowest_empty_state_percent": {"F 2p": 55, "O 2p": 42, "the rest": 3}}, "structure": {"cell": {"a": 5.74, "b": 6.537, "c": 6.438, "alpha": 61.58, "beta": 88.75, "gamma": 90.19}, "sites": [["Fr", "1a", 0, 0, 0], ["Fr", "1a", 0.4803, 0.3099, 0.386], ["O", "1a", 0.8066, 0.6185, 0.7467], ["O", "1a", 0.944, 0.6944, 0.592], ["F", "1a", 0.4601, 0.7366, 0.4907], ["F", "1a", 0.4877, 0.9402, 0.2105], ["F", "1a", 0.5066, 0.1694, 0.9136], ["F", "1a", 0.9389, 0.4958, 0.0121], ["F", "1a", 0.9778, 0.0161, 0.5051], ["F", "1a", 0.9844, 0.4639, 0.497]], "relaxed_in": "r²SCAN", "starting_structure": "a guess, made by putting other elements into another crystal's structure, with its cell estimated from like compounds, by learned potentials and a fit to DFT's volumes"}, "ground_state": {"method": "r²SCAN", "program": "our DFT code", "energy_above_hull_meV_per_atom": 19, "magnetic_order": "none"}, "run_times": {"this_property": ["Our DFT code, r²SCAN single point with density of states (10 atoms, 5×5×5 k-mesh, 10×10×10 k-mesh for the density of states): 2.8 min on 16 vCPUs (Intel Xeon)."]}}